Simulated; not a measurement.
{"formula": "FrAgCu2Se2", "space_group": "C2/m", "property": "orbital make-up of the electronic states", "method": {"name": "r²SCAN+rVV10, with Löwdin's projections of the states", "program": "our DFT code", "known_error": "In our tests on 61 crystals, our DFT code and VASP agreed within 0.05 eV on a centre and 1 point on a share nine times in ten, but another choice of orbitals often changes a share by 10 to 60% of itself, and typically moves a centre by 0.1 eV, or by 0.3 for an early metal's d and 0.7 for a metal's p."}, "notes": ["Our DFT code projects the states on free atoms' orbitals, made orthogonal by Löwdin's method, and our own script averages over energy, so counts and shares are approximate.", "A shell's centre is the mean energy of the middle 80% of its filled states, over all its element's atoms, and its marks are the means around their 10% and 90% points. Its count includes its share of the bonds, so a formally empty shell has one too.", "Energies are from the valence-band top, and states are counted down to −12 eV, or −17 for Se 4p. A shell may have gaps between its marks, so its centre is a mean and needn't be a level. Weight in a distant band can pull a mark far out, and the centre too.", "The shares of the highest filled and the lowest empty state are means over any states that are degenerate with them. Those within 0.3 eV can differ, since a flatter band nearby can outweigh that state.", "These states are calculated without spin–orbit coupling, which would split Se 4p.", "The remaining notes are on the crystal's structure and ground state.", "Nearly all the compounds of Fr from which the hull is built are copies of like elements' compounds, so a missing competing phase is likelier than usual.", "r²SCAN+rVV10 puts Cu's and Ag's filled d levels too high, so such a compound's gap is typically 0.6 to 1.1 eV too narrow, and can close."], "caution": "Some of these results are doubtful; see the notes after them.", "values": {"filled_shells": {"Ag 4d": {"electrons_per_atom": 9.8, "centre_eV": -4.11, "lower_mark_eV": -5.1, "upper_mark_eV": -2.7}, "Cu 3d": {"electrons_per_atom": 9.8, "centre_eV": -2.03, "lower_mark_eV": -3.4, "upper_mark_eV": -1.1}, "Se 4p": {"electrons_per_atom": 4.9, "centre_eV": -2.87, "lower_mark_eV": -5.2, "upper_mark_eV": -0.9}}, "shares_within_0.3_eV_of_the_valence_band_top_percent": {"Cu 3d": 51, "Se 4p": 36, "Ag 4d": 4, "the rest": 9}, "shares_within_0.3_eV_of_the_conduction_band_bottom_percent": {"Se 4p": 6, "Cu 3d": 1, "the rest": 92}, "shares_of_the_highest_filled_state_percent": {"Cu 3d": 51, "Se 4p": 38, "Ag 4d": 3, "the rest": 7}, "shares_of_the_lowest_empty_state_percent": {"Se 4p": 6, "Cu 3d": 1, "the rest": 93}}, "structure": {"cell": {"a": 9.894, "b": 5.296, "c": 7.057, "beta": 91.16}, "sites": [["Fr", "2a", 0, 0, 0], ["Ag", "2d", 0, 0.5, 0.5], ["Cu", "4f", 0.25, 0.25, 0.5], ["Se", "4i", 0.3176, 0, 0.7461]], "relaxed_in": "r²SCAN+rVV10", "starting_structure": "a guess, made by putting other elements into another crystal's structure, with its cell estimated from like compounds, by learned potentials and a fit to DFT's volumes"}, "ground_state": {"method": "r²SCAN+rVV10", "program": "our DFT code", "energy_above_hull_meV_per_atom": 73, "magnetic_order": "none"}, "notes_on_the_results": {"notes": ["The rest of the states lies in shells that aren't named, such as most elements' outer s, or in no orbital, as between the atoms. At the conduction-band bottom it is so large that the named shells are a poor description. Most metals' empty p shells aren't projected on, so their neighbours' counts and shares take in part of that weight."]}, "run_times": {"this_property": ["Our DFT code, r²SCAN+rVV10 single point with density of states (6 atoms, 144 k-points, 1,152-point k-mesh for the density of states): 36 s on 16 vCPUs (Intel Xeon)."]}}